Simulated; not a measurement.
{"reaction": "MoOCl4 + AlI3 → MoOCl3I + AlClI2", "what": "Exchange of ligands in the gas: Cl on Mo changes places with I on the Al of AlI3.", "about": "One reaction of two uncharged molecules in the gas. The first is a precursor for atomic layer or chemical vapour deposition, a fragment of one or the product of its earlier exchanges, and the other a co-reactant, etchant, by-product or radical that it may meet. Such reactions run where doses overlap, and are only analogues of those on a surface. The reaction was listed by rule, so the same pair may react faster in another way, and its molecules may never have been made. Each is taken as a monomer, though some, such as BH3 and many of Al's, dimerise. Formulas show which atoms are joined, and no multiple bonds.", "method": {"program": "PySCF 2.15.1, in Gaussian basis sets with density fitting. Elements beyond Kr have scalar-relativistic core potentials, and lighter ones no relativity.", "search": "The learned potential OrbMol-v2 searched each molecule's shapes, conformers and spins. It sought the path from random guesses with the bonds half made, and by drawing the free molecules together, and followed each saddle down on both sides. Isomers of one complex are taken to interconvert freely.", "structures": "The lowest few forms of each molecule and the lowest path's saddles were relaxed in ωB97X-D3(BJ), in def2-TZVP with def2-SVP on C and H. So were that path's intermediates, and the reactants' complex and the deepest one where the potential binds them by over 34 kJ/mol, in one whole spin. That functional also gave the harmonic vibrations (by finite differences), the dipoles, the Mayer bond orders and the Hirshfeld charges, whose free atoms are spherical, spin-restricted Hartree–Fock ones.", "energies": "Single points on those structures in def2-TZVPD, with no counterpoise correction. ωB97M-V is the main method, and each molecule has the spin that is lowest in it. Open shells are unrestricted, and so is a singlet saddle, pair's complex or molecule with a partly filled d shell, where ωB97X-D3(BJ) finds that lower. Those states were tested for stability only in that functional, from which the others start. The d⁰ molecules of Cr, Ru and Os were tested too, unless a doubt says otherwise, but are taken as open shells only where all four functionals prefer that by 8 kJ/mol or more, since exact exchange favours it. Other singlet molecules are restricted and untested. r²SCAN has no exact exchange, and usually puts barriers too low. Spin–orbit coupling is left out, but for the levels of free O, OH and halogen atoms, which are from separate first-order PBE0 runs in our DFT code.", "CCSD(T)": "On restricted Hartree–Fock orbitals with a frozen core, in def2-TZVPP, plus MP2's change on going to def2-QZVPP. It isn't extrapolated to a complete basis. Transition metals' outer s and p shells, and the d shells of Ga to Br and In to I, are correlated in these valence bases with no counterpoise correction, which overbinds their saddles and complexes (by up to 26 kJ/mol, or 39%, in a few tests in MP2).", "thermal_terms": "Ideal gases at 1 bar, of rigid rotors with unscaled harmonic vibrations, each in one conformer. The entropy of modes under about 100 cm⁻¹ is damped by Grimme's formula. All the methods share these terms.", "rates": "Transition-state theory from the free reactants over each saddle, with Eckart's tunnelling. That is in series with their meeting, as hard spheres 5 Å across, and with the products' parting, by detailed balance with such a meeting (or for a single product, with its falling apart at kT/h). They're forward rates, in the limit of high pressure, with any complex in a steady state. An error of 10 kJ/mol changes one eightfold at 300 °C. The shared entropies' error can be tenfold too, and isn't in the spread."}, "known_errors": ["Against measurements on small molecules, ωB97M-V missed three of our five marks. Its reaction enthalpies are off by 7 kJ/mol on average (8%) in 27 cases with no transition metal, which passed, and by 20 (24%) in 14 with one, which missed. Its 16 rates of abstraction are off threefold on average, which passed. Its 12 other rates are off twentyfold, and their changes between like cases by 106%, which missed. The worst are its only two of transition metals: Ti(NMe2)4 with NH3 is ten million times too slow, for no known reason, and Fe(CO)4 with H2, which changes spin, 20,000 times too fast. Its 20 activation energies are off by 7 kJ/mol (42%), which missed. In that order CCSD(T), which lacks that Ti case, is off by 6%, 16%, elevenfold, eightfold and 21%. Four more cases have no calculated rate. Nearly all the rates are of silanes and germanes, and none is of Mo, W, Ru, Rh or Ir, nor of an exchange between centres, a silylation, an addition to an oxo or a transfer of O.", "In 47 random cases with a rate, most of them small, a separate search from other random starts gave one over ten times higher in 1 (2%), by 300,000 times, and over ten times lower in 2.", "DFT refines only the potential's lowest saddle for a stage, unless that fails. "], "molecules": {"MoOCl4": {"spin": "singlet", "reacting_bonds": ["Mo–Cl 2.27 Å, order 1.09"], "charges_e": ["Mo +0.82"], "dipole_D": 0.01, "symmetry_number": 4}, "AlI3": {"spin": "singlet", "reacting_bonds": ["Al–I 2.43 Å, order 1.29"], "charges_e": ["Al +0.35"], "dipole_D": 0.01, "symmetry_number": 6}, "MoOCl3I": {"spin": "singlet", "reacting_bonds": ["Mo–I 2.63 Å, order 1.18"], "charges_e": ["Mo +0.76"], "dipole_D": 0.33, "symmetry_number": 1}, "AlClI2": {"spin": "singlet", "reacting_bonds": ["Al–Cl 2.07 Å, order 1.26"], "charges_e": ["Al +0.41"], "dipole_D": 0.55, "symmetry_number": 2}}, "reaction_enthalpy_at_298_K_kJ_mol": {"ωB97M-V": -10.3, "PW6B95-D3(BJ)": -13.0, "PBE0-D3(BJ)": -10.1, "r²SCAN-D4": -9.3, "CCSD(T)": -15.7, "range": "6.4 kJ/mol, 55% of their mean size", "signs": "agree"}, "of_which_zero_point_kJ_mol": -0.4, "reaction_entropy_at_298_K_J_mol_K": 24.8, "ωB97M-V_reaction_free_energy_at_1_bar_kJ_mol": {"100 °C": -19.6, "200 °C": -22.1, "300 °C": -24.7, "400 °C": -27.2}, "paths": [{"whole_spin": "singlet", "tries": 240, "path": "The lowest found. A lower one may exist.", "stages": [{"saddle_between": "an intermediate with both the old and the new bonds and the products' complex, by descents in DFT", "imaginary_mode_cm-1": "60i", "enthalpy_over_the_free_reactants_at_298_K_kJ_mol": {"ωB97M-V": -40.2, "PW6B95-D3(BJ)": -50.1, "PBE0-D3(BJ)": -45.4, "r²SCAN-D4": -33.7, "range": "16.4 kJ/mol, 39% of their mean size", "signs": "agree"}, "of_which_zero_point_kJ_mol": 2.3, "entropy_at_298_K_J_mol_K": -179.8, "parting": ["Mo–Cl 3.40 Å, order 0.14", "Al–I 2.68 Å, order 0.56"], "forming": ["Mo–I 2.80 Å, order 0.83", "Al–Cl 2.13 Å, order 1.06"], "charge_on_the_first_reactants_atoms_e": 0.1, "structure_Å": "Mo 0.00 0.00 0.00; Cl 0.72 1.43 1.57; Cl 1.59 -2.18 2.07; Cl 0.12 -1.46 -1.72; Cl -1.25 1.46 -1.07; O -0.97 -0.90 0.94; Al 3.44 -1.19 1.78; I 2.75 -0.02 -0.52; I 5.33 -2.59 1.08; I 3.93 0.60 3.39"}], "lowest_complexes_found": [{"what": "the products' complex", "enthalpy_over_the_free_reactants_at_298_K_kJ_mol": {"ωB97M-V": -96.5, "PW6B95-D3(BJ)": -110.0, "PBE0-D3(BJ)": -99.6, "r²SCAN-D4": -88.0, "range": "22.0 kJ/mol, 22% of their mean size", "signs": "agree"}, "entropy_at_298_K_J_mol_K": -172.7, "parting": ["Mo–Cl 2.74 Å, order 0.45", "Al–I 3.94 Å, order 0.00"], "forming": ["Mo–I 2.59 Å, order 1.36", "Al–Cl 2.19 Å, order 0.81"], "other_bonds_between_the_two": ["Cl–Al 2.26 Å, order 0.66"], "charge_on_the_first_reactants_atoms_e": 0.07}, {"what": "an intermediate with both the old and the new bonds", "enthalpy_over_the_free_reactants_at_298_K_kJ_mol": {"ωB97M-V": -71.7, "PW6B95-D3(BJ)": -79.8, "PBE0-D3(BJ)": -74.1, "r²SCAN-D4": -60.4, "range": "19.4 kJ/mol, 27% of their mean size", "signs": "agree"}, "entropy_at_298_K_J_mol_K": -170.0, "parting": ["Mo–Cl 2.53 Å, order 0.63", "Al–I 2.54 Å, order 0.82"], "forming": ["Mo–I 3.03 Å, order 0.54", "Al–Cl 2.27 Å, order 0.66"], "charge_on_the_first_reactants_atoms_e": 0.19}]}], "rates": {"°C": [100, 200, 300, 400], "log10_rate_constant_cm3_per_molecule_and_s": {"ωB97M-V": [-10.4, -11.5, -12.2, -12.7], "PW6B95-D3(BJ)": [-9.8, -10.5, -11.3, -11.9], "PBE0-D3(BJ)": [-10.0, -10.9, -11.7, -12.3], "r²SCAN-D4": [-11.2, -12.2, -12.8, -13.2], "range": [1.4, 1.7, 1.5, 1.3]}, "ωB97M-V_log10_chance_per_collision": [-0.7, -1.8, -2.5, -3.0], "ωB97M-V_limited_at_300_°C_by": "a saddle", "ωB97M-V_tunnelling_factor_at_the_highest_saddle": [1.0, 1.0, 1.0, 1.0]}, "doubts": ["Some of these results are doubtful; see the notes after them."], "notes_on_the_results": {"doubts": ["In DFT the singlet path stops at an intermediate, and the rest of the way wasn't followed, so a higher saddle may have been missed.", "Its highest saddle lies below the free reactants in electronic energy, where transition-state theory overstates the rate. No barrier was sought on the way into the complex before it."]}, "run_times": ["search over shapes, conformers and spins, with the learned potential OrbMol-v2, 4 runs (4 to 6 atoms): 13 to 31 s each on 4 vCPUs (AMD EPYC).", "ωB97X-D3(BJ) relaxations and vibrations, and single points in four functionals, in PySCF, 4 runs (4 to 6 atoms): 91 to 563 s each on 8 vCPUs (AMD EPYC).", "search for a reaction's path, with the learned potential OrbMol-v2, 2 runs (10 atoms): 253 to 420 s each on 16 vCPUs (AMD EPYC).", "ωB97X-D3(BJ) saddle search and vibrations, and single points in four functionals, in PySCF (10 atoms): 6,372 s on 16 vCPUs (AMD EPYC).", "ωB97X-D3(BJ) relaxation of a complex, its vibrations, and single points in four functionals, in PySCF, 2 runs (10 atoms): 2,070 to 2,229 s each on 16 vCPUs (AMD EPYC).", "CCSD(T) in a triple-zeta basis, and MP2 in that and a quadruple-zeta one, in PySCF, 3 runs (4 to 6 atoms): 207 to 504 s each on 8 vCPUs (AMD EPYC).", "CCSD(T) in a triple-zeta basis, and MP2 in that and a quadruple-zeta one, in PySCF (6 atoms): 935 s on 16 vCPUs (AMD EPYC)."]}